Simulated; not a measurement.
{"formula": "LaHfRh2", "space_group": "Cmcm", "property": "Bader charges", "method": {"name": "r²SCAN, with Bader's analysis of the density", "program": "our DFT code", "known_error": "In our tests on over 100 crystals, our DFT code's and VASP's mean charges of an element differed by 0.01 e in the median, and by about 0.3 e at most, in perchlorates, where our DFT code's match a calculation with all the electrons."}, "notes": ["Sites are numbered by element in the order of the structure's list, and are given only where an element's atoms differ by 0.05 e or more.", "A Bader charge is not an oxidation state: in a salt it's usually smaller, and in an alloy it also counts how the atoms share the space.", "Our own script averages the atoms' charges, and gives any maximum of the density on a bond between two like atoms of a non-metal or metalloid to those atoms.", "Electrons between the atoms, as in an electride, count as an atom's unless the density has a maximum there.", "The values leave out spin–orbit coupling."], "values": {"mean_charges_e": {"La": 1.25, "Hf": 1.66, "Rh": -1.45}, "charges_of_unlike_sites_e": {"Rh1": -1.54, "Rh2": -1.37}, "mean_basin_volumes_Å3": {"La": 22.4, "Hf": 13.3, "Rh": 23.3}}, "structure": {"cell": {"a": 3.506, "b": 20.833, "c": 4.508}, "sites": [["La", "4c", 0, 0.1841, 0.25], ["Hf", "4c", 0, 0.9457, 0.25], ["Rh", "4c", 0, 0.3476, 0.25], ["Rh", "4c", 0, 0.5486, 0.25]], "relaxed_in": "r²SCAN", "starting_structure": "a guess, made by putting other elements into another crystal's structure, and relaxing or resizing it with learned potentials"}, "ground_state": {"method": "r²SCAN", "program": "our DFT code", "energy_above_hull_meV_per_atom": 50, "magnetic_order": "none"}, "run_times": {"this_property": ["Our DFT code, r²SCAN single point with Bader charges (8 atoms, 540 k-points): 85 s on 4 vCPUs (Intel Xeon)."]}}